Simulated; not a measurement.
{"material": "F-43m Li₂AgSb(110) on Pm-3m KZnF₃(110)", "family": "junctions of semiconductors and insulators", "design": {"substrate": "KZnF3", "film": "Li2AgSb", "fit": 1}, "method": "One abrupt interface between two stoichiometric slabs in vacuum, at 0 K, with the film strained to the substrate. Each crystal was relaxed beforehand in r²SCAN+rVV10 in VASP. The learned potential PET-MAD ranked its faces and endings, and with D3 chose the arrangement, and but for a ferromagnet set the film's thinning and inner displacements and each slab's far face, which DFT holds as they are. r²SCAN+rVV10 in our DFT code (PAW, 480 eV, dipole correction) relaxed up to 6 Å on each side of the interface, and the same atoms of each slab alone, for up to three pairs of endings. The values are those of the pair with the highest work of separation less what its two cuts cost in the potential. Band edges are those of the unstrained bulk crystals in HSE06, plus any spin–orbit shift from r²SCAN in VASP, lined up by the atoms' potentials in each slab's middle, and followed to the interface along any field there.", "check_against_measurements": {"summary": "The valence offsets were compared with published measurements on 103 pairs, whatever face was measured, and the conduction offsets on 40, many of them derived from measured gaps. They were 0.91 and 0.93 eV off (root mean square). Half of the valence offsets were within 0.38 eV, but 19 missed by over 1 eV, and the worst by 3.9 eV. Sorted afterwards, those with a face that is said to be made neutral by a partly filled plane, or with a warning of a field, did no better than predicting no change, and those with a gap of over 6 eV were about 1.2 eV off. The work and the dipole are unchecked. About a fifth of the library was added after this comparison: most of its magnets, ordered alloys and semimetals, every crystal of over 24 atoms, and those with Pr, Nd or a noble gas.", "properties": {"valence offset": {"bar": "missed, with a mean error in a change of 0.92 eV, against a bar of 0.35 and 1.76 for predicting no change", "least_change_taken_as_resolved": "0.95 eV"}, "conduction offset": {"bar": "missed, with a mean error in a change of 0.70 eV, against a bar of 0.35 and 1.42 for predicting no change", "least_change_taken_as_resolved": "0.95 eV"}}}, "warnings": ["Nothing tests whether the two crystals would react, or whether this interface could be grown. Other faces, endings or oxygen contents can give very different values."], "caution": "Some of these results are doubtful; see the notes after them.", "substrate": {"formula": "KZnF3", "space_group": "Pm-3m", "lattice_lengths_A": [4.034, 4.034, 4.034], "face": "(110)", "cells_in_the_ending": 1, "outer_planes_before_relaxing": "F, KZnF at 1.4 Å, F₂ at 2.9 Å", "hse06_gap_eV": 6.38, "spin_orbit_coupling_included": true, "bare_ionisation_energy_eV": 9.14, "bare_electron_affinity_eV": 2.76}, "film": {"formula": "Li2AgSb", "space_group": "F-43m", "lattice_lengths_A": [6.583, 6.583, 6.583], "face": "(110)", "cells_in_the_ending": 1, "outer_planes_before_relaxing": "Li₂AgSb, Li₂AgSb at 2.3 Å", "hse06_gap_eV": 0.67, "spin_orbit_coupling_included": true, "bare_ionisation_energy_eV": 3.77, "bare_electron_affinity_eV": 3.11}, "fit": "3 cells of Li₂AgSb(110) on 4 of KZnF₃(110), with [1-1-2] along [001], in 92.1 Å² and 260 atoms; the film is strained by +0.1% and +0.1% in the plane and +0.1% along its normal", "values": {"valence_offset_eV": 5.71, "conduction_offset_eV": 0.0, "work_of_separation_J_per_m2": 1.07, "shortest_distance_across_A": 1.77, "interface_dipole_eV": 0.35, "alignment": "between types I and II, as the two conduction edges are nearly level"}, "standard_errors": {}, "definitions": {"valence_offset_eV": "The film's valence edge less the substrate's.", "conduction_offset_eV": "The film's conduction edge less the substrate's.", "work_of_separation_J_per_m2": "The energy to part the interface into two relaxed slabs, with the film still strained.", "shortest_distance_across_A": "The shortest distance between an atom of the substrate and one of the film.", "interface_dipole_eV": "How far joining raises the film's levels against the substrate's, from where a common vacuum level puts them."}, "search": ["the learned potential PET-MAD, with D3's dispersion, relaxed 32 placings, and has a work of separation of 1.32 J/m² for this one", "KZnF₃ ends, before relaxing and in one cell of its face, in F, KZnF at 1.4 Å, F₂ at 2.9 Å", "Li₂AgSb ends, before relaxing and in one cell of its face, in Li₂AgSb, Li₂AgSb at 2.3 Å"], "other_endings": [], "bonding": "shortest distance across 1.77 Å (Li–F, the film's atom first); contacts within 1.17 times their covalent radii and 0.7 Å of both atoms' shortest: Li–F 11.9 per nm² at 1.77–2.01 Å, Ag–Zn 1.1 per nm² at 2.59 Å, Sb–Zn 2.2 per nm² at 2.64–2.84 Å, Sb–K 2.2 per nm² at 3.38–3.58 Å, Ag–K 1.1 per nm² at 3.46 Å", "structure": {"cell_A": [[8.069, 0.0, 0.0], [0.0, 11.411, 0.0], [0.0, 0.0, 56.0]], "symbols": "F K Zn F F F K Zn F F F K Zn F F F K Zn F F F K Zn F F F K Zn F F F K Zn F F F K Zn F F F K Zn F F F K Zn F F F K Zn F F F K Zn F F F K Zn F F F K Zn F F F K Zn F F F K Zn F F F K Zn F F F K Zn F F F K Zn F F F K Zn F F F K Zn F F F K Zn F F F K Zn F F F K Zn F F F K Zn F F F K Zn F F F K Zn F F F K Zn F F Li Li Ag Sb Li Li Ag Sb Li Li Ag Sb Li Li Ag Sb Li Li Ag Sb Li Li Ag Sb Li Li Ag Sb Li Li Ag Sb Li Li Ag Sb Li Li Ag Sb Li Li Ag Sb Li Li Ag Sb Li Li Ag Sb Li Li Ag Sb Li Li Ag Sb Li Li Ag Sb Li Li Ag Sb Li Li Ag Sb Li Li Ag Sb Li Li Ag Sb Li Li Ag Sb Li Li Ag Sb Li Li Ag Sb Li Li Ag Sb Li Li Ag Sb Li Li Ag Sb Li Li Ag Sb Li Li Ag Sb Li Li Ag Sb Li Li Ag Sb", "substrate_atoms": 140, "positions_from_the_learned_potential_A": [[2.02, 4.29, 6.86], [8.07, 11.22, 7.94], [2.01, 2.87, 8.08], [8.07, 2.56, 8.02], [2.02, 1.28, 9.27], [2.01, 4.13, 9.62], [8.07, 2.81, 10.89], [2.02, 11.41, 10.86], [0.0, 0.02, 10.86], [2.02, 4.28, 12.3], [2.02, 1.43, 12.3], [0.0, 0.0, 13.72], [2.02, 2.85, 13.72], [0.0, 2.85, 13.72], [2.02, 1.43, 15.15], [2.02, 4.28, 15.15], [0.0, 2.85, 16.57], [2.02, 0.0, 16.57], [0.0, 0.0, 16.57], [2.02, 4.28, 18.0], [2.02, 1.43, 18.0], [0.0, 0.0, 19.43], [2.02, 2.85, 19.43], [0.0, 2.85, 19.43], [2.02, 1.43, 20.85], [2.02, 4.28, 20.85], [8.06, 2.86, 22.18], [2.02, 0.03, 22.25], [8.07, 0.04, 22.29], [2.15, 4.27, 23.92], [2.12, 1.49, 23.79], [0.01, 0.14, 24.91], [1.97, 2.84, 25.31], [8.02, 2.96, 24.91], [3.12, 5.32, 27.02], [2.02, 10.0, 6.86], [8.07, 5.52, 7.94], [2.01, 8.58, 8.08], [8.07, 8.27, 8.02], [2.02, 6.98, 9.27], [2.01, 9.84, 9.62], [8.07, 8.52, 10.89], [2.02, 5.7, 10.86], [0.0, 5.73, 10.86], [2.02, 9.98, 12.3], [2.02, 7.13, 12.3], [0.0, 5.71, 13.72], [2.02, 8.56, 13.72], [0.0, 8.56, 13.72], [2.02, 7.13, 15.15], [2.02, 9.98, 15.15], [0.0, 8.56, 16.57], [2.02, 5.71, 16.57], [0.0, 5.71, 16.57], [2.02, 9.98, 18.0], [2.02, 7.13, 18.0], [0.0, 5.71, 19.43], [2.02, 8.56, 19.43], [0.0, 8.56, 19.43], [2.02, 7.13, 20.85], [2.02, 9.98, 20.85], [8.04, 8.56, 22.19], [2.03, 5.67, 22.24], [0.02, 5.62, 22.3], [1.99, 10.15, 23.82], [1.94, 7.09, 23.64], [0.1, 5.74, 24.96], [2.01, 8.56, 24.96], [8.05, 8.64, 24.95], [1.6, 7.57, 26.59], [6.05, 4.29, 6.86], [4.03, 11.22, 7.94], [6.05, 2.87, 8.08], [4.03, 2.56, 8.02], [6.05, 1.28, 9.27], [6.05, 4.13, 9.62], [4.03, 2.81, 10.89], [6.05, 11.41, 10.86], [4.03, 0.02, 10.86], [6.05, 4.28, 12.3], [6.05, 1.43, 12.3], [4.03, 0.0, 13.72], [6.05, 2.85, 13.72], [4.03, 2.85, 13.72], [6.05, 1.43, 15.15], [6.05, 4.28, 15.15], [4.03, 2.85, 16.57], [6.05, 0.0, 16.57], [4.03, 0.0, 16.57], [6.05, 4.28, 18.0], [6.05, 1.43, 18.0], [4.03, 0.0, 19.43], [6.05, 2.85, 19.43], [4.03, 2.85, 19.43], [6.05, 1.43, 20.85], [6.05, 4.28, 20.85], [4.04, 2.87, 22.2], [6.04, 0.0, 22.25], [4.03, 11.4, 22.29], [6.0, 4.32, 23.76], [5.95, 1.47, 23.71], [4.05, 0.12, 25.01], [6.12, 2.84, 25.15], [4.26, 3.06, 25.6], [6.32, 1.3, 26.61], [6.05, 10.0, 6.86], [4.03, 5.52, 7.94], [6.05, 8.58, 8.08], [4.03, 8.27, 8.02], [6.05, 6.98, 9.27], [6.05, 9.84, 9.62], [4.03, 8.52, 10.89], [6.05, 5.7, 10.86], [4.03, 5.73, 10.86], [6.05, 9.98, 12.3], [6.05, 7.13, 12.3], [4.03, 5.71, 13.72], [6.05, 8.56, 13.72], [4.03, 8.56, 13.72], [6.05, 7.13, 15.15], [6.05, 9.98, 15.15], [4.03, 8.56, 16.57], [6.05, 5.71, 16.57], [4.03, 5.71, 16.57], [6.05, 9.98, 18.0], [6.05, 7.13, 18.0], [4.03, 5.71, 19.43], [6.05, 8.56, 19.43], [4.03, 8.56, 19.43], [6.05, 7.13, 20.85], [6.05, 9.98, 20.85], [4.05, 8.55, 22.11], [6.07, 5.71, 22.25], [4.03, 5.7, 22.24], [6.02, 10.11, 23.86], [6.11, 7.16, 23.7], [4.13, 5.8, 24.85], [5.9, 8.59, 25.18], [3.93, 8.53, 24.7], [0.03, 10.25, 27.08], [0.31, 6.7, 49.06], [5.39, 7.44, 48.81], [5.31, 4.53, 48.71], [0.11, 9.42, 49.14], [4.05, 6.5, 46.69], [1.37, 7.46, 46.55], [6.9, 8.52, 46.71], [6.88, 5.65, 46.73], [0.12, 6.57, 44.36], [5.5, 7.52, 44.36], [5.5, 4.67, 44.36], [0.12, 9.42, 44.36], [1.46, 10.37, 42.03], [1.46, 7.52, 42.03], [6.84, 8.47, 42.03], [6.84, 5.62, 42.03], [0.12, 6.57, 39.7], [5.5, 7.52, 39.7], [5.5, 4.67, 39.7], [0.12, 9.42, 39.7], [4.15, 6.57, 37.36], [1.46, 7.52, 37.36], [6.84, 8.47, 37.36], [6.84, 5.62, 37.36], [0.12, 6.57, 35.03], [5.5, 7.52, 35.03], [5.5, 4.67, 35.03], [0.12, 9.42, 35.03], [4.15, 6.57, 32.7], [1.46, 7.52, 32.7], [6.84, 8.47, 32.7], [6.84, 5.62, 32.7], [0.14, 6.65, 29.92], [5.39, 7.51, 30.25], [5.4, 4.73, 30.39], [0.11, 9.41, 30.42], [2.78, 6.88, 27.78], [0.06, 8.48, 26.86], [5.81, 7.53, 27.54], [6.71, 5.11, 27.94], [3.0, 2.9, 49.06], [0.02, 3.64, 48.81], [8.0, 0.73, 48.71], [2.8, 5.61, 49.14], [6.74, 2.69, 46.69], [4.06, 3.65, 46.55], [1.52, 4.71, 46.71], [1.5, 1.84, 46.73], [2.81, 2.76, 44.36], [0.12, 3.72, 44.36], [0.12, 0.86, 44.36], [2.81, 5.62, 44.36], [4.15, 6.57, 42.03], [4.15, 3.72, 42.03], [1.46, 4.67, 42.03], [1.46, 1.81, 42.03], [2.81, 2.76, 39.7], [0.12, 3.72, 39.7], [0.12, 0.86, 39.7], [2.81, 5.62, 39.7], [6.84, 2.76, 37.36], [4.15, 3.72, 37.36], [1.46, 4.67, 37.36], [1.46, 1.81, 37.36], [2.81, 2.76, 35.03], [0.12, 3.72, 35.03], [0.12, 0.86, 35.03], [2.81, 5.62, 35.03], [6.84, 2.76, 32.7], [4.15, 3.72, 32.7], [1.46, 4.67, 32.7], [1.46, 1.81, 32.7], [2.87, 2.85, 30.17], [7.99, 3.75, 30.51], [0.1, 0.8, 30.4], [2.77, 5.68, 30.49], [6.98, 2.35, 27.98], [3.99, 3.81, 27.36], [1.26, 4.5, 28.47], [1.7, 1.88, 27.75], [5.69, 10.51, 49.06], [2.71, 11.25, 48.81], [2.62, 8.34, 48.71], [5.49, 1.81, 49.14], [1.36, 10.3, 46.69], [6.75, 11.26, 46.55], [4.21, 0.91, 46.71], [4.19, 9.45, 46.73], [5.5, 10.37, 44.36], [2.81, 11.32, 44.36], [2.81, 8.47, 44.36], [5.5, 1.81, 44.36], [6.84, 2.76, 42.03], [6.84, 11.32, 42.03], [4.15, 0.86, 42.03], [4.15, 9.42, 42.03], [5.5, 10.37, 39.7], [2.81, 11.32, 39.7], [2.81, 8.47, 39.7], [5.5, 1.81, 39.7], [1.46, 10.37, 37.36], [6.84, 11.32, 37.36], [4.15, 0.86, 37.36], [4.15, 9.42, 37.36], [5.5, 10.37, 35.03], [2.81, 11.32, 35.03], [2.81, 8.47, 35.03], [5.5, 1.81, 35.03], [1.46, 10.37, 32.7], [6.84, 11.32, 32.7], [4.15, 0.86, 32.7], [4.15, 9.42, 32.7], [5.51, 10.39, 30.3], [2.74, 11.26, 30.6], [2.79, 8.52, 30.32], [5.59, 1.88, 30.5], [1.42, 10.55, 28.14], [6.62, 11.09, 27.63], [4.08, 0.82, 28.52], [4.12, 9.54, 27.9]], "relaxed_positions_A": [[2.02, 4.29, 6.86], [8.07, 11.22, 7.94], [2.01, 2.87, 8.08], [8.07, 2.56, 8.02], [2.02, 1.28, 9.27], [2.01, 4.13, 9.62], [8.07, 2.81, 10.89], [2.02, 11.41, 10.86], [0.0, 0.02, 10.86], [2.02, 4.28, 12.3], [2.02, 1.43, 12.3], [0.0, 0.0, 13.72], [2.02, 2.85, 13.72], [0.0, 2.85, 13.72], [2.02, 1.43, 15.15], [2.02, 4.28, 15.15], [0.0, 2.85, 16.57], [2.02, 0.0, 16.57], [0.0, 0.0, 16.57], [2.02, 4.28, 18.0], [2.02, 1.43, 18.0], [0.0, 0.0, 19.43], [2.02, 2.85, 19.43], [0.0, 2.85, 19.43], [2.02, 1.43, 20.85], [2.02, 4.28, 20.85], [8.03, 2.86, 22.27], [2.03, 0.04, 22.28], [8.08, 0.01, 22.24], [2.14, 4.29, 23.83], [2.11, 1.51, 23.74], [-0.04, 0.22, 24.89], [1.97, 2.84, 25.32], [8.05, 2.99, 24.89], [2.85, 5.17, 26.78], [2.02, 10.0, 6.86], [8.07, 5.52, 7.94], [2.01, 8.58, 8.08], [8.07, 8.27, 8.02], [2.02, 6.98, 9.27], [2.01, 9.84, 9.62], [8.07, 8.52, 10.89], [2.02, 5.7, 10.86], [0.0, 5.73, 10.86], [2.02, 9.98, 12.3], [2.02, 7.13, 12.3], [0.0, 5.71, 13.72], [2.02, 8.56, 13.72], [0.0, 8.56, 13.72], [2.02, 7.13, 15.15], [2.02, 9.98, 15.15], [0.0, 8.56, 16.57], [2.02, 5.71, 16.57], [0.0, 5.71, 16.57], [2.02, 9.98, 18.0], [2.02, 7.13, 18.0], [0.0, 5.71, 19.43], [2.02, 8.56, 19.43], [0.0, 8.56, 19.43], [2.02, 7.13, 20.85], [2.02, 9.98, 20.85], [8.05, 8.58, 22.25], [2.03, 5.68, 22.26], [0.02, 5.65, 22.25], [1.97, 10.15, 23.84], [1.96, 7.16, 23.62], [0.18, 5.78, 24.93], [2.07, 8.61, 25.06], [8.02, 8.6, 24.96], [1.54, 7.5, 26.57], [6.05, 4.29, 6.86], [4.03, 11.22, 7.94], [6.05, 2.87, 8.08], [4.03, 2.56, 8.02], [6.05, 1.28, 9.27], [6.05, 4.13, 9.62], [4.03, 2.81, 10.89], [6.05, 11.41, 10.86], [4.03, 0.02, 10.86], [6.05, 4.28, 12.3], [6.05, 1.43, 12.3], [4.03, 0.0, 13.72], [6.05, 2.85, 13.72], [4.03, 2.85, 13.72], [6.05, 1.43, 15.15], [6.05, 4.28, 15.15], [4.03, 2.85, 16.57], [6.05, 0.0, 16.57], [4.03, 0.0, 16.57], [6.05, 4.28, 18.0], [6.05, 1.43, 18.0], [4.03, 0.0, 19.43], [6.05, 2.85, 19.43], [4.03, 2.85, 19.43], [6.05, 1.43, 20.85], [6.05, 4.28, 20.85], [4.09, 2.88, 22.34], [6.04, 0.04, 22.3], [4.02, 11.39, 22.26], [6.02, 4.36, 23.78], [6.01, 1.5, 23.67], [4.13, 0.26, 25.01], [6.18, 3.19, 25.52], [4.17, 3.03, 25.45], [6.28, 1.28, 26.62], [6.05, 10.0, 6.86], [4.03, 5.52, 7.94], [6.05, 8.58, 8.08], [4.03, 8.27, 8.02], [6.05, 6.98, 9.27], [6.05, 9.84, 9.62], [4.03, 8.52, 10.89], [6.05, 5.7, 10.86], [4.03, 5.73, 10.86], [6.05, 9.98, 12.3], [6.05, 7.13, 12.3], [4.03, 5.71, 13.72], [6.05, 8.56, 13.72], [4.03, 8.56, 13.72], [6.05, 7.13, 15.15], [6.05, 9.98, 15.15], [4.03, 8.56, 16.57], [6.05, 5.71, 16.57], [4.03, 5.71, 16.57], [6.05, 9.98, 18.0], [6.05, 7.13, 18.0], [4.03, 5.71, 19.43], [6.05, 8.56, 19.43], [4.03, 8.56, 19.43], [6.05, 7.13, 20.85], [6.05, 9.98, 20.85], [4.05, 8.58, 22.13], [6.08, 5.71, 22.28], [4.04, 5.71, 22.2], [6.03, 10.09, 23.82], [6.12, 7.17, 23.67], [4.11, 5.81, 24.8], [5.93, 8.59, 25.16], [3.97, 8.48, 24.66], [0.01, 10.22, 26.99], [0.27, 6.58, 48.99], [5.36, 7.33, 48.74], [5.27, 4.42, 48.64], [0.08, 9.3, 49.07], [4.01, 6.38, 46.62], [1.34, 7.34, 46.49], [6.87, 8.4, 46.64], [6.84, 5.53, 46.66], [0.08, 6.45, 44.29], [5.46, 7.4, 44.29], [5.46, 4.55, 44.29], [0.08, 9.3, 44.29], [1.43, 10.25, 41.96], [1.43, 7.4, 41.96], [6.81, 8.35, 41.96], [6.81, 5.5, 41.96], [0.08, 6.45, 39.63], [5.46, 7.4, 39.63], [5.46, 4.55, 39.63], [0.08, 9.3, 39.63], [4.12, 6.45, 37.3], [1.43, 7.4, 37.3], [6.81, 8.35, 37.3], [6.81, 5.5, 37.3], [0.08, 6.45, 34.97], [5.46, 7.4, 34.97], [5.46, 4.55, 34.97], [0.08, 9.3, 34.97], [4.12, 6.45, 32.64], [1.43, 7.4, 32.64], [6.81, 8.35, 32.64], [6.81, 5.5, 32.64], [0.06, 6.49, 30.06], [5.29, 7.47, 30.29], [5.36, 4.61, 30.29], [0.04, 9.27, 30.26], [2.7, 6.71, 27.72], [0.03, 8.44, 26.92], [5.73, 7.4, 27.45], [6.57, 4.94, 27.73], [2.96, 2.78, 48.99], [-0.02, 3.52, 48.74], [7.96, 0.61, 48.64], [2.77, 5.49, 49.07], [6.7, 2.58, 46.62], [4.03, 3.54, 46.49], [1.49, 4.6, 46.64], [1.47, 1.72, 46.66], [2.77, 2.65, 44.29], [0.08, 3.6, 44.29], [0.08, 0.74, 44.29], [2.77, 5.5, 44.29], [4.12, 6.45, 41.96], [4.12, 3.6, 41.96], [1.43, 4.55, 41.96], [1.43, 1.7, 41.96], [2.77, 2.65, 39.63], [0.08, 3.6, 39.63], [0.08, 0.74, 39.63], [2.77, 5.5, 39.63], [6.81, 2.65, 37.3], [4.12, 3.6, 37.3], [1.43, 4.55, 37.3], [1.43, 1.7, 37.3], [2.77, 2.65, 34.97], [0.08, 3.6, 34.97], [0.08, 0.74, 34.97], [2.77, 5.5, 34.97], [6.81, 2.65, 32.64], [4.12, 3.6, 32.64], [1.43, 4.55, 32.64], [1.43, 1.7, 32.64], [2.88, 2.8, 30.12], [8.0, 3.57, 30.53], [0.05, 0.66, 30.35], [2.72, 5.6, 30.38], [7.01, 2.22, 28.01], [3.85, 3.77, 27.29], [1.11, 4.42, 28.43], [1.69, 1.8, 27.73], [5.65, 10.39, 48.99], [2.67, 11.13, 48.74], [2.58, 8.22, 48.64], [5.46, 1.69, 49.07], [1.32, 10.18, 46.62], [6.72, 11.14, 46.49], [4.18, 0.79, 46.64], [4.16, 9.33, 46.66], [5.46, 10.25, 44.29], [2.77, 11.2, 44.29], [2.77, 8.35, 44.29], [5.46, 1.7, 44.29], [6.81, 2.65, 41.96], [6.81, 11.2, 41.96], [4.12, 0.74, 41.96], [4.12, 9.3, 41.96], [5.46, 10.25, 39.63], [2.77, 11.2, 39.63], [2.77, 8.35, 39.63], [5.46, 1.7, 39.63], [1.43, 10.25, 37.3], [6.81, 11.2, 37.3], [4.12, 0.74, 37.3], [4.12, 9.3, 37.3], [5.46, 10.25, 34.97], [2.77, 11.2, 34.97], [2.77, 8.35, 34.97], [5.46, 1.7, 34.97], [1.43, 10.25, 32.64], [6.81, 11.2, 32.64], [4.12, 0.74, 32.64], [4.12, 9.3, 32.64], [5.48, 10.33, 30.24], [2.7, 11.21, 30.55], [2.72, 8.44, 30.28], [5.56, 1.77, 30.43], [1.42, 10.5, 28.03], [6.63, 11.04, 27.64], [4.08, 0.73, 28.44], [4.09, 9.43, 27.8]], "largest_force_eV_per_A": 0.079}, "notes_on_the_results": {"known_limit": "An outer plane is only partly filled on KZnF₃(110) (which keeps F of a plane of F₂). Such a face's bare levels may be far from a real surface's, and so may the line-up where the crystals hardly bond. The comparison with measurements didn't count these among its partly filled polar planes. The crystals have begun to react or mix, which the values include, where atoms have lost at least half of their shortest bonds to their own crystal and are bonded to the other: 2 F of KZnF₃ (from Zn to Li). Our DFT code often warns that a k-mesh, which is shifted off Γ, lacks the crystal's symmetry. For 107 bulk crystals with that warning, the HSE06 gaps were within 0.1 eV of VASP's. Its effect on the slabs is untested.", "warnings": ["The interface has rearranged, moving an atom of F in KZnF₃ by 3.0 Å and an atom of Li in Li₂AgSb by 2.0 Å. The work includes that, and another search could end elsewhere."]}, "run_times": ["structure search with the learned potential PET-MAD and D3 (260 atoms): 1,045 s on 16 vCPUs (AMD EPYC).", "r²SCAN+rVV10 potentials and edges of a bulk crystal in our DFT code, 2 runs (4 to 5 atoms): 6 s each on 16 vCPUs (AMD EPYC).", "HSE06 band edges of a bulk crystal in our DFT code, 2 runs (4 to 5 atoms): 7 to 9 s each on 16 vCPUs (AMD EPYC).", "r²SCAN+rVV10 relaxation of a slab in our DFT code, 3 runs (120 to 260 atoms): 56 to 1,309 s each on 16 vCPUs (AMD EPYC, Intel Xeon).", "r²SCAN+rVV10 single point of a slab in our DFT code, 3 runs (120 to 260 atoms): 49 to 466 s each on 16 vCPUs (AMD EPYC, Intel Xeon)."]}